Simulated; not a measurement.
{"series": "Diffusion of the Rh interstitial along grain boundaries of RhAl (CsCl type)", "what_changes": "the boundary", "about": "These values are gathered from the members' own records, and the series may have further members that aren't given here. A pair of members is compared in the methods that have both. The methods disagree on it if two put it in opposite orders, each by more than any stated margin, and it's otherwise too close to tell if one is within that margin. Signs are counted likewise. A percentage is null where the mean size is within the margin. Agreement between methods doesn't show that they're right.", "quantities": [{"quantity": "migration barrier in the easiest direction, in eV", "methods_and_checks": ["r²SCAN forms and saddles in the DFT code, from a learned potential's search, with the other methods as single points on those structures, scaled to their own lattices. They're at 0 K, with one defect in a small periodic cell. Each migration barrier counts from the lowest state in its own cell, so a boundary that binds the mover can have a higher one than the crystal and still carry more. A migration barrier leaves out the cost of forming the defect. Antisites weren't sought beside a guest, while one of the host's own defects stands for any small group that was found with that atom less or more. Too few measurements could be compared to pass or fail our migration barriers in conducting compounds. The mean error of r²SCAN was 1.56 eV for 3 loosely measured activation energies of guests in films of TiN (205% of their size, with all of ours too high). Such measurements disagree widely, and a film may have open gaps between its grains."], "members": [{"member": "Σ3 (112)[1-10] symmetric tilt boundary", "r²SCAN": 0.71, "PBEsol": 0.68, "RPBE": 0.67}, {"member": "Σ5 (310)[001] symmetric tilt boundary", "r²SCAN": 1.99, "PBEsol": 1.96, "RPBE": 1.82}, {"member": "Σ3 (111)[1-10] symmetric tilt boundary", "note": "At the boundary its lowest form is Rh on Al and what that has displaced, which in r²SCAN is 0.71 eV under the lowest listed one with no antisite. For the Rh interstitial, at the boundary: its lowest form has an atom on another element's site, and might come apart.", "r²SCAN": 1.06, "PBEsol": 0.97, "RPBE": 0.92}], "agreement": {"margin": 0.05, "all methods": {"on_each_member's_sign": {"agree": 3, "disagree": 0}, "on_each_pair's_order": {"agree": 3, "disagree": 0}}, "PBEsol against r²SCAN": {"on_each_member's_sign": {"agree": 3, "disagree": 0}, "on_each_pair's_order": {"agree": 3, "disagree": 0}, "mean_difference": -0.05, "mean_absolute_difference_as_percent_of_the_mean_size": 4.0, "mean_absolute_difference_in_changes_between_members_as_percent_of_their_mean_size": 4.7}, "RPBE against r²SCAN": {"on_each_member's_sign": {"agree": 3, "disagree": 0}, "on_each_pair's_order": {"agree": 3, "disagree": 0}, "mean_difference": -0.117, "mean_absolute_difference_as_percent_of_the_mean_size": 9.3, "mean_absolute_difference_in_changes_between_members_as_percent_of_their_mean_size": 10.2}}}, {"quantity": "segregation energy of the lowest state, in eV (negative where it's bound)", "methods_and_checks": ["r²SCAN forms and saddles in the DFT code, from a learned potential's search, with the other methods as single points on those structures, scaled to their own lattices. They're at 0 K, with one defect in a small periodic cell. Each migration barrier counts from the lowest state in its own cell, so a boundary that binds the mover can have a higher one than the crystal and still carry more. A migration barrier leaves out the cost of forming the defect. Antisites weren't sought beside a guest, while one of the host's own defects stands for any small group that was found with that atom less or more. Too few measurements could be compared to pass or fail our migration barriers in conducting compounds. The mean error of r²SCAN was 1.56 eV for 3 loosely measured activation energies of guests in films of TiN (205% of their size, with all of ours too high). Such measurements disagree widely, and a film may have open gaps between its grains. The perfect crystal's energy, from which a segregation energy counts, is corrected to a cell of 432 sites, by r²SCAN's change there, in every method. "], "members": [{"member": "Σ3 (112)[1-10] symmetric tilt boundary", "r²SCAN": -2.41, "PBEsol": -2.24, "RPBE": -2.13}, {"member": "Σ5 (310)[001] symmetric tilt boundary", "r²SCAN": -6.36, "PBEsol": -6.19, "RPBE": -5.69}, {"member": "Σ3 (111)[1-10] symmetric tilt boundary", "note": "At the boundary its lowest form is Rh on Al and what that has displaced, which in r²SCAN is 0.71 eV under the lowest listed one with no antisite. For the Rh interstitial, at the boundary: its lowest form has an atom on another element's site, and might come apart.", "r²SCAN": -5.3, "PBEsol": -5.23, "RPBE": -4.75}], "agreement": {"margin": 0.05, "all methods": {"on_each_member's_sign": {"agree": 3, "disagree": 0}, "on_each_pair's_order": {"agree": 3, "disagree": 0}}, "PBEsol against r²SCAN": {"on_each_member's_sign": {"agree": 3, "disagree": 0}, "on_each_pair's_order": {"agree": 3, "disagree": 0}, "mean_difference": 0.137, "mean_absolute_difference_as_percent_of_the_mean_size": 2.9, "mean_absolute_difference_in_changes_between_members_as_percent_of_their_mean_size": 2.5}, "RPBE against r²SCAN": {"on_each_member's_sign": {"agree": 3, "disagree": 0}, "on_each_pair's_order": {"agree": 3, "disagree": 0}, "mean_difference": 0.5, "mean_absolute_difference_as_percent_of_the_mean_size": 10.7, "mean_absolute_difference_in_changes_between_members_as_percent_of_their_mean_size": 9.9}}}, {"quantity": "migration barrier in the easiest direction less the perfect crystal's, in eV", "methods_and_checks": ["r²SCAN forms and saddles in the DFT code, from a learned potential's search, with the other methods as single points on those structures, scaled to their own lattices. They're at 0 K, with one defect in a small periodic cell. Each migration barrier counts from the lowest state in its own cell, so a boundary that binds the mover can have a higher one than the crystal and still carry more. A migration barrier leaves out the cost of forming the defect. Antisites weren't sought beside a guest, while one of the host's own defects stands for any small group that was found with that atom less or more. Too few measurements could be compared to pass or fail our migration barriers in conducting compounds. The mean error of r²SCAN was 1.56 eV for 3 loosely measured activation energies of guests in films of TiN (205% of their size, with all of ours too high). Such measurements disagree widely, and a film may have open gaps between its grains."], "members": [{"member": "Σ3 (112)[1-10] symmetric tilt boundary", "r²SCAN": 0.16, "PBEsol": 0.14, "RPBE": 0.19}, {"member": "Σ5 (310)[001] symmetric tilt boundary", "r²SCAN": 1.45, "PBEsol": 1.42, "RPBE": 1.34}, {"member": "Σ3 (111)[1-10] symmetric tilt boundary", "note": "At the boundary its lowest form is Rh on Al and what that has displaced, which in r²SCAN is 0.71 eV under the lowest listed one with no antisite. For the Rh interstitial, at the boundary: its lowest form has an atom on another element's site, and might come apart.", "r²SCAN": 0.51, "PBEsol": 0.44, "RPBE": 0.44}], "agreement": {"margin": 0.05, "all methods": {"on_each_member's_sign": {"agree": 3, "disagree": 0}, "on_each_pair's_order": {"agree": 3, "disagree": 0}}, "PBEsol against r²SCAN": {"on_each_member's_sign": {"agree": 3, "disagree": 0}, "on_each_pair's_order": {"agree": 3, "disagree": 0}, "mean_difference": -0.04, "mean_absolute_difference_as_percent_of_the_mean_size": 5.7, "mean_absolute_difference_in_changes_between_members_as_percent_of_their_mean_size": 3.9}, "RPBE against r²SCAN": {"on_each_member's_sign": {"agree": 3, "disagree": 0}, "on_each_pair's_order": {"agree": 3, "disagree": 0}, "mean_difference": -0.05, "mean_absolute_difference_as_percent_of_the_mean_size": 9.9, "mean_absolute_difference_in_changes_between_members_as_percent_of_their_mean_size": 10.9}}}, {"quantity": "activation energy of that mover's dilute flux in the easiest direction less the perfect crystal's, in eV (with the segregation energy counted)", "methods_and_checks": ["r²SCAN forms and saddles in the DFT code, from a learned potential's search, with the other methods as single points on those structures, scaled to their own lattices. They're at 0 K, with one defect in a small periodic cell. Each migration barrier counts from the lowest state in its own cell, so a boundary that binds the mover can have a higher one than the crystal and still carry more. A migration barrier leaves out the cost of forming the defect. Antisites weren't sought beside a guest, while one of the host's own defects stands for any small group that was found with that atom less or more. Too few measurements could be compared to pass or fail our migration barriers in conducting compounds. The mean error of r²SCAN was 1.56 eV for 3 loosely measured activation energies of guests in films of TiN (205% of their size, with all of ours too high). Such measurements disagree widely, and a film may have open gaps between its grains. The perfect crystal's energy, from which a segregation energy counts, is corrected to a cell of 432 sites, by r²SCAN's change there, in every method. "], "members": [{"member": "Σ3 (112)[1-10] symmetric tilt boundary", "r²SCAN": -2.26, "PBEsol": -2.1, "RPBE": -1.94}, {"member": "Σ5 (310)[001] symmetric tilt boundary", "r²SCAN": -4.92, "PBEsol": -4.77, "RPBE": -4.35}, {"member": "Σ3 (111)[1-10] symmetric tilt boundary", "note": "At the boundary its lowest form is Rh on Al and what that has displaced, which in r²SCAN is 0.71 eV under the lowest listed one with no antisite. For the Rh interstitial, at the boundary: its lowest form has an atom on another element's site, and might come apart.", "r²SCAN": -4.79, "PBEsol": -4.79, "RPBE": -4.31}], "agreement": {"margin": 0.05, "all methods": {"on_each_member's_sign": {"agree": 3, "disagree": 0}, "on_each_pair's_order": {"agree": 2, "disagree": 0, "too_close_to_tell": 1}}, "PBEsol against r²SCAN": {"on_each_member's_sign": {"agree": 3, "disagree": 0}, "on_each_pair's_order": {"agree": 2, "disagree": 0, "too_close_to_tell": 1}, "mean_difference": 0.103, "mean_absolute_difference_as_percent_of_the_mean_size": 2.6, "mean_absolute_difference_in_changes_between_members_as_percent_of_their_mean_size": 6.0}, "RPBE against r²SCAN": {"on_each_member's_sign": {"agree": 3, "disagree": 0}, "on_each_pair's_order": {"agree": 2, "disagree": 0, "too_close_to_tell": 1}, "mean_difference": 0.457, "mean_absolute_difference_as_percent_of_the_mean_size": 11.4, "mean_absolute_difference_in_changes_between_members_as_percent_of_their_mean_size": 9.4}}}]}